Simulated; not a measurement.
{"property": "ideal tensile strength", "host": "Al3Sc", "host_structure": "L1₂", "load": "tension along [2 1 0]", "series": ["Ideal strengths of L1₂ Al3Sc", "The ideal strength of L1₂ crystals in tension along [2 1 0]"], "definition": "The crystal is stretched along [2 1 0], which is z, with its atoms and the other five stresses relaxed. The x axis is along [0 0 1]. The ideal strength is the first peak of the true stress against the engineering strain, along a path that keeps the cell's periodicity and the symmetry that the load leaves. It is an upper bound for a crystal with no defects, and real ones usually fail far below it.", "method": "r²SCAN, PBEsol and RPBE each relaxed the crystal and followed its own path, in VASP 6.6.1 (a patched build), in a cell of 4 atoms with 2,662 k-points and Methfessel–Paxton smearing of 0.2 eV. All values are from plane waves to 600 eV and the PAW datasets Al and Sc_sv_GW. Stresses were corrected for the basis's Pulay stress. An optimiser of ours relaxed whatever the load's symmetry leaves free, until what was left should change the stress by about 1% or 0.02 GPa, though a point, even the peak, can be some 6% high where the crystal is about to give way. The highest point was then nudged, within that symmetry, and relaxed again more tightly. A fall of under 2% or 0.12 GPa isn't counted as a peak. The peak is the highest calculated point, so its strain can be off by half a step, and its stress can be about 2% low. The runs had no spin, and at the highest stress a start from parallel moments found no lower state. r²SCAN's path was tested near its highest stress, and further back if it was unstable there. The test took the phonons by finite displacements (Phonopy), at the 8 wavevectors of a supercell of 32 atoms with 128 k-points, and long waves in every direction from the elastic constants under that stress. It misses instabilities at other wavevectors, and any that has healed by that strain. Wavevectors are in the conventional cell's reciprocal vectors. There is no spin–orbit coupling, zero-point motion or temperature.", "known_errors": "On the cases calculated so far, the main method missed its check against published measurements, most of them taken from abstracts or at second hand: the limit in tension should be at least the strength of the best whiskers, nanowires and sheets, and was 2.4 times that at the median of 31 axes. But it was over 10% below in 5, mostly fcc metals along [1 1 0], whose measurements are themselves doubtful. Over all, the order was right in 84% of the pairs whose measurements differ by over 30%. In a sample of cases, a finer k-mesh with less smearing moved most peaks by under 1%, but several metals' by up to 7%. Where a curve pauses, the mesh can also decide whether that pause counts as the first peak, and so change the value severalfold. Single points in a second code, our DFT code, on the same structures gave most peak stresses within 2%, and all over 1 GPa within 6%. A metal's first slope is less certain than its peak. ", "peak_stress_GPa": {"r2SCAN": 12.3, "PBEsol": 11.4, "RPBE": 10.0}, "agreement": "The methods span 2.3 GPa, or 20% of their mean size.", "strain_at_the_peak_percent": {"r2SCAN": 17.5, "PBEsol": 17.5, "RPBE": 17.5}, "how_the_path_ends": {"r2SCAN, PBEsol and RPBE": "The stress passes through a smooth peak."}, "earlier_instability": "In r²SCAN no tested phonon or long wave is clearly unstable at a strain of 15.0%, where the stress is 98% of its highest.", "peak_stress_over_modulus_under_this_load_r2SCAN": 0.063, "unstrained_crystal": {"space_group": "Pm-3m (221)", "conventional_cell_to_which_the_indices_refer": {"r2SCAN": {"a_ang": 4.083}, "PBEsol": {"a_ang": 4.073}, "RPBE": {"a_ang": 4.136}}, "modulus_under_this_load_from_the_elastic_constants_r2SCAN_GPa": 196, "the_same_from_a_parabola_through_the_path's_first_three_points_r2SCAN_GPa": 198, "structure_r2SCAN": {"cell_ang": [[0.0, 1.826, 3.652], [0.0, -3.652, 1.826], [4.083, 0.0, 0.0]], "atoms_ang": ["Al 2.041 -1.826 0.913", "Al 2.041 0.913 1.826", "Al 0.000 -0.913 2.739", "Sc 0.000 0.000 0.000"]}}, "path_r2SCAN": {"columns": ["strain_percent", "stress_GPa", "energy_meV_per_atom", "volume_change_percent", "strain_along_x_percent", "strain_along_y_percent", "the_Al–Al_bond_that_stretches_most_ang"], "rows": ["0.0 | 0.0 | 0.0 | 0.0 | 0.0 | 0.0 | 2.887", "1.0 | 1.9 | 1.0 | 0.7 | -0.2 | -0.1 | 2.913", "2.5 | 4.44 | 6.1 | 1.7 | -0.4 | -0.4 | 2.952", "5.0 | 7.7 | 22.3 | 3.3 | -0.8 | -0.8 | 3.019", "7.5 | 9.28 | 44.7 | 4.6 | -1.5 | -1.3 | 3.088", "10.0 | 10.5 | 70.1 | 5.9 | -2.3 | -1.6 | 3.16", "12.5 | 11.5 | 98.2 | 7.2 | -3.1 | -1.7 | 3.236", "15.0 | 12.0 | 127.8 | 8.3 | -4.2 | -1.7 | 3.318", "17.5 | 12.3 | 158.2 | 9.4 | -5.3 | -1.7 | 3.398", "18.8 | 12.3 | 173.3 | 9.9 | -5.9 | -1.7 | 3.439", "20.0 | 11.4 | 187.8 | 9.7 | -7.3 | -1.3 | 3.485"]}, "tests_of_stability_r2SCAN": {"columns": ["strain_percent", "lowest_phonon", "stiffness_of_the_softest_long_wave_GPa"], "rows": ["15.0 | 0.43 THz at q = (0.5, 0.5, 0.5) | 9.2"]}, "path_PBEsol_strain_percent_and_stress_GPa": "0.0 -0.02; 1.0 1.78; 2.5 4.17; 5.0 7.22; 7.5 8.72; 10.0 9.81; 12.5 10.8; 15.0 11.2; 17.5 11.4; 18.8 11.2; 20.0 8.04", "path_RPBE_strain_percent_and_stress_GPa": "0.0 0.0; 1.0 1.6; 2.5 3.72; 5.0 6.34; 7.5 7.48; 10.0 8.54; 12.5 9.31; 15.0 9.74; 17.5 10.0; 18.8 9.94; 20.0 9.24", "at_the_highest_stress_r2SCAN": {"space_group": "P2/m (10)", "stresses_xx_yy_zz_yz_xz_xy_GPa_tension_positive": [0.0, 0.0, 12.3, 0.0, 0.0, 0.0], "bonds_in_the_cell_with_their_lengths_unstrained_and_here_ang": ["2 Al–Al: 2.89 to 3.40", "2 Al–Sc: 2.89 to 3.40", "4 Al–Al: 2.89 to 2.98", "4 Al–Sc: 2.89 to 2.98", "4 Al–Sc: 2.89 to 2.90", "4 Al–Al: 2.89 to 2.90", "2 Al–Al: 2.89 to 2.84", "2 Al–Sc: 2.89 to 2.84"], "structure": {"cell_ang": [[0.0, 1.796, 4.172], [0.0, -3.591, 2.384], [3.866, 0.0, 0.0]], "atoms_ang": ["Al 1.933 -1.796 1.192", "Al 1.933 0.898 2.086", "Al 0.000 -0.898 3.278", "Sc 0.000 0.000 0.000"]}}, "run_times": ["r²SCAN relaxation of the crystal, in VASP (4 atoms): 341 s on 16 vCPUs (AMD EPYC).", "r²SCAN relaxations along the path, in VASP, 2 runs (4 atoms): 1,370 to 1,493 s each on 16 vCPUs (AMD EPYC, Intel Xeon).", "r²SCAN single point at the peak, and a trial of moments, in VASP (4 atoms): 513 s on 16 vCPUs (AMD EPYC).", "r²SCAN phonons and stiffness of the unstrained crystal, in VASP (32 atoms): 1,133 s on 32 vCPUs (AMD EPYC).", "r²SCAN phonons and stiffness of the strained crystal, in VASP (32 atoms): 6,517 s on 32 vCPUs (AMD EPYC).", "PBEsol relaxation of the crystal, in VASP (4 atoms): 27 s on 16 vCPUs (AMD EPYC).", "PBEsol relaxations along the path, in VASP (4 atoms): 913 s on 16 vCPUs (AMD EPYC).", "RPBE relaxation of the crystal, in VASP (4 atoms): 42 s on 16 vCPUs (Intel Xeon).", "RPBE relaxations along the path, in VASP (4 atoms): 892 s on 16 vCPUs (Intel Xeon)."]}